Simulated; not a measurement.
{"series": "Ordered monolayers: R = octadecyl; R–PO(OH)₂ → RPO₃H* + H*", "what_changes": "the face", "about": "These values are gathered from the members' own records, and the series may have further members that aren't given here. A pair of members is compared in the methods that have both. The methods disagree on it if two put it in opposite orders, each by more than any stated margin, and it's otherwise too close to tell if one is within that margin. Signs are counted likewise. A percentage is null where the mean size is within the margin. Agreement between methods doesn't show that they're right.", "quantities": [{"quantity": "the energy of the equation, per molecule, in eV", "members": [{"member": "bare AlN(10-10)", "note": "At 4.32 molecules per nm². Protons moved as it relaxed. In each cell the molecules have given 4 to the face, where by the equation they give 2. The values are of the relaxed structure. The molecules have pulled 1 Al a cell out of the face, so they may go on to etch it.", "rev-vdW-DF2": -7.07, "r²SCAN+rVV10": -7.51, "optB88-vdW": -7.92, "BEEF-vdW": -6.37}, {"member": "bare Cu₂O(111)", "note": "At 3.23 molecules per nm². One of the face's Cu has moved by 1.3 Å under the layer, and the values include that change of the face.", "rev-vdW-DF2": -3.5, "r²SCAN+rVV10": -3.64, "optB88-vdW": -4.2, "BEEF-vdW": -3.13}, {"member": "bare GaN(10-10)", "note": "At 4.06 molecules per nm². Protons moved as it relaxed. In each cell the molecules have given 3 to the face, where by the equation they give 2. The values are of the relaxed structure.", "rev-vdW-DF2": -5.63, "r²SCAN+rVV10": -6.01, "optB88-vdW": -6.43, "BEEF-vdW": -4.94}, {"member": "bare RuO₂(110)", "note": "At 3.40 molecules per nm². A proton has passed between the cell's heads, which hold 0 and 2 acidic H, so the equation gives only their average form. A run with spin in rev-vdW-DF2, on the relaxations' k-points, kept 1.3 μB a cell, which the values leave out.", "rev-vdW-DF2": -4.43, "r²SCAN+rVV10": -4.72, "optB88-vdW": -5.19, "BEEF-vdW": -3.5}, {"member": "bare anatase TiO₂(101)", "note": "At 5.17 molecules per nm². Protons moved as it relaxed. In each cell the molecules have given 1 to the face, where by the equation they give 2. The values are of the relaxed structure.", "rev-vdW-DF2": -3.35, "r²SCAN+rVV10": -3.57, "optB88-vdW": -4.13}, {"member": "bare hexagonal La₂O₃(0001)", "note": "At 3.74 molecules per nm². Protons moved as it relaxed. In each cell the molecules have given 4 to the face, where by the equation they give 2. The values are of the relaxed structure. One of the face's La has moved by 1.3 Å under the layer, and the values include that change of the face.", "rev-vdW-DF2": -4.86, "r²SCAN+rVV10": -5.27, "optB88-vdW": -5.63, "BEEF-vdW": -3.97}, {"member": "bare monoclinic HfO₂(-111)", "note": "At 4.58 molecules per nm². A proton has passed between the cell's heads, which hold 0 and 2 acidic H, so the equation gives only their average form.", "rev-vdW-DF2": -4.03, "r²SCAN+rVV10": -4.36, "optB88-vdW": -4.78, "BEEF-vdW": -2.86}, {"member": "bare monoclinic HfO₂(001)", "note": "At 3.79 molecules per nm².", "rev-vdW-DF2": -4.8, "r²SCAN+rVV10": -5.19, "optB88-vdW": -5.59, "BEEF-vdW": -3.75}, {"member": "bare monoclinic WO₃(001)", "note": "At 3.69 molecules per nm². Protons moved as it relaxed. In each cell the molecules have given none to the face, where by the equation they give 2. The values are of the relaxed structure.", "rev-vdW-DF2": -3.34, "r²SCAN+rVV10": -3.46, "optB88-vdW": -4.1, "BEEF-vdW": -2.45}, {"member": "bare monoclinic ZrO₂(-111)", "note": "At 4.51 molecules per nm². A proton has passed between the cell's heads, which hold 0 and 2 acidic H, so the equation gives only their average form.", "rev-vdW-DF2": -3.92, "r²SCAN+rVV10": -4.22, "optB88-vdW": -4.68, "BEEF-vdW": -2.81}, {"member": "bare monoclinic ZrO₂(001)", "note": "At 3.73 molecules per nm². One of the face's O has moved by 0.8 Å under the layer, and the values include that change of the face.", "rev-vdW-DF2": -4.64, "r²SCAN+rVV10": -4.97, "optB88-vdW": -5.43, "BEEF-vdW": -3.65}, {"member": "bare rutile GeO₂(110)", "note": "At 3.74 molecules per nm². Protons moved as it relaxed. In each cell the molecules have given 1 to the face, where by the equation they give 2. The values are of the relaxed structure.", "rev-vdW-DF2": -4.02, "r²SCAN+rVV10": -4.43, "optB88-vdW": -4.77, "BEEF-vdW": -2.99}, {"member": "bare rutile SnO₂(110)", "note": "At 3.11 molecules per nm². A proton has passed between the cell's heads, which hold 0 and 2 acidic H, so the equation gives only their average form.", "rev-vdW-DF2": -4.67, "r²SCAN+rVV10": -5.12, "optB88-vdW": -5.42, "BEEF-vdW": -3.86}, {"member": "bare rutile TiO₂(110)", "note": "At 3.49 molecules per nm². Protons moved as it relaxed. In each cell the molecules have given 1 to the face, where by the equation they give 2. The values are of the relaxed structure.", "rev-vdW-DF2": -3.83, "r²SCAN+rVV10": -4.09, "optB88-vdW": -4.6, "BEEF-vdW": -2.95}, {"member": "bare tetragonal SrTiO₃(001), SrO-ended", "note": "At 4.95 molecules per nm². This slab is thin: with four more planes, one layer's change of work function grew by 0.29 eV (12%), and the energy moved by at most 0.05 eV (4%). ", "rev-vdW-DF2": -4.17, "r²SCAN+rVV10": -4.43, "optB88-vdW": -4.98, "BEEF-vdW": -3.46}, {"member": "bare tetragonal SrTiO₃(001), TiO₂-ended", "note": "At 4.95 molecules per nm².", "rev-vdW-DF2": -3.84, "r²SCAN+rVV10": -4.15, "optB88-vdW": -4.63, "BEEF-vdW": -2.95}, {"member": "bare wurtzite ZnO(10-10)", "note": "At 3.98 molecules per nm². A proton has passed between the cell's heads, which hold 0 and 2 acidic H, so the equation gives only their average form.", "rev-vdW-DF2": -4.31, "r²SCAN+rVV10": -4.56, "optB88-vdW": -5.08, "BEEF-vdW": -3.66}, {"member": "bare α-Al₂O₃(0001)", "note": "At 5.11 molecules per nm². Protons moved as it relaxed. In each cell the molecules have given 2 to the face, where by the equation they give 1. The values are of the relaxed structure. One of the face's Al has moved by 1.9 Å under the layer, and the values include that change of the face.", "rev-vdW-DF2": -4.73, "r²SCAN+rVV10": -5.06, "optB88-vdW": -5.56, "BEEF-vdW": -3.71}, {"member": "bare α-Al₂O₃(1-102)", "note": "At 4.11 molecules per nm².", "rev-vdW-DF2": -5.46, "r²SCAN+rVV10": -5.87, "optB88-vdW": -6.24, "BEEF-vdW": -4.52}, {"member": "bare β-Ga₂O₃(010)", "note": "At 4.37 molecules per nm². The values are for the face as it was prepared, unless a doubt says otherwise. Protons moved as it relaxed. In each cell the molecules have given 4 to the face, where by the equation they give 3. The values are of the relaxed structure.", "rev-vdW-DF2": -4.64, "r²SCAN+rVV10": -5.0, "optB88-vdW": -5.41, "BEEF-vdW": -3.9}, {"member": "bare β-Ga₂O₃(010), rebuilt into ridges", "note": "At 4.37 molecules per nm². Protons moved as it relaxed. In each cell the molecules have given 6 to the face, where by the equation they give 3. The values are of the relaxed structure. Protons have made water of 1 of the face's own O in each cell, which stays in the layer. One of the face's O has moved by 3.1 Å under the layer, and the values include that change of the face.", "rev-vdW-DF2": -4.26, "r²SCAN+rVV10": -4.66, "optB88-vdW": -5.03, "BEEF-vdW": -3.49}]}, {"quantity": "the change of work function, in eV"}]}